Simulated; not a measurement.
{"title": "A molecule parts over two of the surface's atoms (the etchant: HBr; the proton's relay: none; the surface: GaN(10-10), with one NH₂ on each top Ga and one H on each top N; the earlier steps: 1 × HBr on one N; the atoms to which its halves are drawn: Ga and NH₂)", "sort": "a molecule parts over two of the surface's atoms", "series": [{"series": "A molecule parts over two of the surface's atoms (the etchant: HBr; the proton's relay: none; the earlier steps: 1 × HBr on one anion; the atoms to which its halves are drawn: a cation and NH₂)", "what_changes": "the surface and its site", "here": "GaN(10-10), with one NH₂ on each top Ga and one H on each top N; Ga and NH₂"}, {"series": "A molecule parts over two of the surface's atoms (the etchant: HX; the proton's relay: none; the surface: GaN(10-10), with one NH₂ on each top Ga and one H on each top N; the earlier steps: 1 × HX on one N; the atoms to which its halves are drawn: Ga and NH₂)", "what_changes": "the halogen X", "here": "Br"}], "method": "The structures were to be converged with r²SCAN+rVV10 on a slab, in VASP 6.6.1, after any search for them with a learned potential.", "no_result": "It reacted in another way first. Nor did the potential find a product that holds together.", "run_times": ["search for the lowest product with the learned potential PET-MAD and D3(BJ), 2 runs (146 to 148 atoms): 272 to 455 s each on 16 vCPUs (Intel Xeon).", "r²SCAN+rVV10 relaxation in VASP, with the learned potential PET-MAD choosing the steps (144 atoms): 1,279 s on 16 vCPUs (AMD EPYC).", "r²SCAN+rVV10 single point in VASP, after a rough start in RPBE, 7 runs (144 to 148 atoms): 345 to 699 s each on 32 vCPUs (AMD EPYC).", "r²SCAN+rVV10 relaxation of a molecule in VASP, with the learned potential PET-MAD choosing the steps (2 atoms): 61 s on 8 vCPUs (AMD EPYC).", "r²SCAN+rVV10 single point of a molecule in VASP, after a rough start in RPBE (2 atoms): 95 s on 8 vCPUs (AMD EPYC).", "r²SCAN+rVV10 relaxation in VASP, with the learned potential PET-MAD choosing the steps, 6 runs (146 to 148 atoms): 403 to 3,357 s each on 32 vCPUs (AMD EPYC, Intel Xeon).", "relaxations with the learned potential PET-MAD and D3(BJ) (146 atoms): 1,105 s on 8 vCPUs (AMD EPYC).", "search for the step's paths with the learned potential PET-MAD and D3(BJ) (148 atoms): 15,885 s on 16 vCPUs (AMD EPYC).", "starts for a second search with the learned potential PET-MAD and D3(BJ) (148 atoms): 743 s on 8 vCPUs (AMD EPYC).", "searches for saddles and their ends with a learned potential, and not DFT (148 atoms): 256 s on one shared H100.", "single points on a second search's paths with the learned potential PET-MAD and D3(BJ) (148 atoms): 238 s on 4 vCPUs (AMD EPYC).", "r²SCAN+rVV10 search for saddles and their ends in VASP, with the learned potential PET-MAD choosing the steps (148 atoms): 15,270 s on 32 vCPUs (Intel Xeon)."]}